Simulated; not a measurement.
{"property": "nucleation of a metal on a surface: a small cluster, flat against heaped", "metal": "Pd", "atoms": 6, "substrate": "bare WC(0001), ending in W", "series": ["Pd clusters on bare WC(0001), ending in W, by the number of atoms", "Clusters of 6 atoms on bare WC(0001), ending in W, by the metal", "Clusters of 6 Pd atoms, by the substrate"], "slab": "The slab was cut from the bulk crystal, with 7 atomic layers, and W outermost on both sides. The lowest 3 are held at the bulk's places. Its cell has 84 atoms.", "method": "Plane-wave PAW DFT, with a dipole correction, a 3×3 k-mesh and 0.15 eV of Gaussian smearing, from which the energies are extrapolated to none. r²SCAN+rVV10 (cutoff 450 eV) chose the structures. RPBE (420 eV) and PBEsol (420 eV) relaxed those again wherever they give a value, with no wider search. All are on r²SCAN+rVV10's lattice. In the DFT code each final energy had a search for lower electronic states with collinear spins, which doesn't try every magnetic order. There is no spin–orbit, zero-point or thermal term, and no vibrations were calculated. The free atom is in each method's lowest state, which needn't be the real atom's.", "search": "The learned potentials PET-MAD-S v1.6.0 and PET-OMat-S v1.0.0 (with D3) and a third one relaxed 490 random, grown and altered starts, and any that split or came within 4.3 Å of its periodic image was dropped. r²SCAN+rVV10 at 450 eV on a 2×2 k-mesh shifted off Γ began to relax 22 of their low structures, and went on with 7, of which 2 had the full settings. A potential also chose some of the relaxations' steps, but every structure here ends on DFT's own forces (at most 0.06 eV/Å, or 0.08 in the other relaxed methods).", "definitions": "A cluster is heaped if an atom sits on top of others, or stands over 1.2 Å above one and clearly further from the slab, so an upright one counts. Any other is called flat, and can be tilted, puckered or even three-dimensional. Either may be a saddle. One under which a bond of the slab has parted counts apart, as reacted. Reactions, alloying and defects weren't searched for. But for their difference, the energies are of the lower of flat and heaped, and a positive binding is a gain.", "known_errors": "This method missed our own marks against measurements. In r²SCAN+rVV10, dimers' binding on metals had a median error of 47% (0.09 eV; always guessing the measured median gives 34%), too strong in 6 of 14, with the right sign in 10 of 11 changes over 0.1 eV. Lone atoms' binding, nearly all on metals, had a median error of 26% (0.53 eV; always guessing the measured median gives 15%), too strong in 21 of 26, with the right sign in 48 of 62 changes over 0.1 eV. Whether the flat cluster of six is the lower gave the observed wetting in 50 of 59 pairs, and wrongly said 'wets' in 9 and 'does not wet' in 0, while guessing that metals alone are wetted gets 50. No nitride, silica or passivated face was among these. A search of twice the effort from another seed, on 25 random pairs of this sort, ended over 0.1 eV lower for 8 of 129 structures and as much higher for 1 (by at most 1.2 eV, or 11% of that one's binding against free atoms). It found 6 forms that the first hadn't, and missed 3. With a denser mesh (and a metal one layer thicker) or a wider sheet, the binding per atom of 12 clusters of four against free atoms moved by at most 0.09 eV (2%). Heaped less flat moved by at most 0.11 eV (10% of its mean size), but for one case whose new search missed the lowest heap, by 2.0 eV.", "doubts": ["Bulk Pd is magnetic in r²SCAN+rVV10 and RPBE, which the real metal isn't.", "Some of these results are doubtful; see the notes after them."], "energies_eV": {"heaped less flat, for the whole cluster (positive if flat is lower)": {"r²SCAN+rVV10": 2.02, "RPBE": 1.64, "PBEsol": 1.95}, "binding per atom, against lone adatoms": {"r²SCAN+rVV10": 0.17, "RPBE": 0.05, "PBEsol": 0.19}, "binding of the last atom, against a lone adatom": {"r²SCAN+rVV10": 0.33, "RPBE": 0.14, "PBEsol": 0.35}, "energy per atom over the bulk metal": {"r²SCAN+rVV10": -0.6, "RPBE": -0.75, "PBEsol": -0.65}, "binding per atom, against free atoms": {"r²SCAN+rVV10": 5.04, "RPBE": 3.84, "PBEsol": 5.09}, "binding against two clusters, of 4 and 2 atoms": {"r²SCAN+rVV10": 0.53, "RPBE": 0.2, "PBEsol": 0.58}, "binding against two clusters, of 3 and 3 atoms": {"r²SCAN+rVV10": 0.49, "RPBE": 0.21, "PBEsol": 0.53}}, "agreement_on_the_sign": {"heaped less flat, for the whole cluster (positive if flat is lower)": "all 3 methods agree", "binding per atom, against lone adatoms": "all 3 methods agree"}, "structures_in_r²SCAN+rVV10": {"surface_cell_ang": [[10.07, 0.0], [-5.04, 8.72]], "flat": {"shape": "planar", "raised_atoms": 0, "distances_between_neighbours_ang": [2.86, 2.86, 2.86, 2.86, 2.86, 2.86, 2.89, 2.89, 2.89], "each_atom's_nearest_in_the_slab_ang": ["W 2.61, W 2.66, W 2.66", "W 2.59, W 2.59, W 2.66", "W 2.61, W 2.66, W 2.66", "W 2.61, W 2.66, W 2.66", "W 2.59, W 2.59, W 2.66", "W 2.59, W 2.59, W 2.66"], "heights_over_the_clean_slab's_highest_atom_but_H_ang": [2.06, 1.99, 2.06, 2.06, 1.99, 1.99], "largest_move_of_a_slab_atom_but_H_ang": 0.07, "bader_charge_e": -2.89, "atoms'_Hirshfeld_moments_muB": [0.0, 0.0, 0.0, 0.0, 0.0, 0.0], "moment_of_the_cell_muB": 0.0, "work_function_eV": 3.82, "binding_within_the_cluster_lifted_off_and_frozen_eV": 8.81, "binding_of_that_frozen_cluster_to_the_slab_eV": 21.42, "distance_to_its_periodic_image_ang": 5.1, "atoms_from_its_middle_ang": ["Pd 1.67 0.00 0.03", "Pd 1.65 2.86 -0.04", "Pd -0.84 -1.45 0.03", "Pd -0.83 1.45 0.03", "Pd 1.65 -2.86 -0.03", "Pd -3.30 0.00 -0.03"], "nearest_slab_atoms_ang": ["W -2.55 -1.51 -2.00", "W -0.03 -2.96 -2.00", "W -2.55 1.51 -2.00", "W 2.58 1.45 -2.00", "W 2.58 -1.45 -2.00", "W -0.03 2.96 -2.00", "W 0.00 0.00 -1.98", "W 2.53 4.39 -2.02", "W 2.53 -4.39 -2.02", "W -5.07 0.00 -2.02", "C 1.68 2.91 -3.37", "C -3.37 0.00 -3.37", "C 1.68 -2.91 -3.37"]}, "heaped": {"shape": "three-dimensional", "raised_atoms": 1, "distances_between_neighbours_ang": [2.58, 2.63, 2.63, 2.84, 2.84, 2.88, 2.88, 2.88, 2.95, 2.95], "each_atom's_nearest_in_the_slab_ang": ["W 2.60, W 2.60, W 2.67", "W 3.97", "W 2.59, W 2.63, W 2.64", "W 2.62, W 2.63, W 2.63", "W 2.60, W 2.60, W 2.67", "W 2.59, W 2.63, W 2.64"], "heights_over_the_clean_slab's_highest_atom_but_H_ang": [2.0, 4.02, 2.02, 2.02, 2.0, 2.02], "largest_move_of_a_slab_atom_but_H_ang": 0.08, "bader_charge_e": -2.47, "atoms'_Hirshfeld_moments_muB": [0.0, 0.0, 0.0, 0.0, 0.0, 0.0], "moment_of_the_cell_muB": 0.0, "work_function_eV": 4.33, "binding_within_the_cluster_lifted_off_and_frozen_eV": 10.67, "binding_of_that_frozen_cluster_to_the_slab_eV": 17.55, "distance_to_its_periodic_image_ang": 5.1, "atoms_from_its_middle_ang": ["Pd 1.09 2.84 -0.35", "Pd -0.48 0.00 1.67", "Pd -1.42 1.44 -0.33", "Pd 1.15 0.00 -0.32", "Pd 1.09 -2.84 -0.35", "Pd -1.42 -1.44 -0.33"], "nearest_slab_atoms_ang": ["W -0.57 0.00 -2.30", "W -0.60 -2.96 -2.32", "W -0.60 2.96 -2.32", "W 2.04 -1.45 -2.33", "W 2.04 1.44 -2.33", "W -3.12 1.47 -2.34", "W -3.12 -1.47 -2.34", "W 1.98 4.38 -2.33", "W 1.98 -4.38 -2.33", "C 1.13 -2.91 -3.69", "C 1.13 2.91 -3.69", "C -1.40 1.46 -3.69", "C -1.40 -1.46 -3.69", "C 1.14 0.00 -3.70"]}}, "lone_adatom": {"binding_against_the_free_atom_eV": {"r²SCAN+rVV10": 4.87, "RPBE": 3.79, "PBEsol": 4.9}, "in_r²SCAN+rVV10": {"each_atom's_nearest_in_the_slab_ang": ["W 2.59, W 2.60, W 2.60"], "heights_over_the_clean_slab's_highest_atom_but_H_ang": [1.96], "largest_move_of_a_slab_atom_but_H_ang": 0.05, "bader_charge_e": -0.53, "atoms'_Hirshfeld_moments_muB": [0.0], "moment_of_the_cell_muB": 0.0, "work_function_eV": 4.64}}, "free_atom's_unpaired_electrons": {"r²SCAN+rVV10": 0.0, "RPBE": 0.0, "PBEsol": 0.0}, "bulk_metal_cohesive_energy_eV": {"r²SCAN+rVV10": 4.44, "RPBE": 3.09, "PBEsol": 4.44}, "clean_slab_in_r²SCAN+rVV10": {"work_function_eV": 5.18}, "other_runs": "Those of the lone adatom, the clean slab and the other references are in this pair's record of two atoms, and each smaller cluster's in its own.", "notes_on_the_results": {"doubts": ["With 4, 5 and 6 Pd a learned potential gave a lower structure that came too near its periodic image, such as an endless chain, so a larger cell may hold a lower and longer shape."]}, "run_times": ["relaxations with a learned potential, and not DFT, 5 runs (90 atoms): 1 to 21 s each on one shared H100.", "search for a cluster's structures on the learned potential PET-MAD-S v1.6.0 (90 atoms): 457 s on 8 vCPUs (AMD EPYC).", "search for a cluster's structures on the learned potential PET-OMat-S v1.0.0 (90 atoms): 319 s on 8 vCPUs (AMD EPYC).", "r²SCAN+rVV10 points of a first look at a cluster, in the DFT code, 11 runs (90 atoms): 56 to 144 s each on 8 vCPUs (AMD EPYC, AMD EPYC 9755, Intel Xeon).", "r²SCAN+rVV10 points of a first look at a cluster (first steps chosen on PET-MAD-S v1.6.0, corrected to them), in the DFT code, 8 runs (90 atoms): 68 to 166 s each on 8 vCPUs (AMD EPYC, AMD EPYC 9755, Intel Xeon).", "r²SCAN+rVV10 points of a first look at a cluster (first steps chosen on PET-OMat-S v1.0.0, corrected to them), in the DFT code, 3 runs (90 atoms): 72 to 87 s each on 8 vCPUs (AMD EPYC, AMD EPYC 9755).", "r²SCAN+rVV10 points that relax a cluster, with the search for lower states (first steps chosen on PET-OMat-S v1.0.0, corrected to them), in the DFT code (90 atoms): 742 s on 16 vCPUs (Intel Xeon).", "r²SCAN+rVV10 points that relax a cluster, with the search for lower states, in the DFT code (90 atoms): 870 s on 16 vCPUs (AMD EPYC).", "RPBE points that relax a cluster, with the search for lower states (first steps chosen on PET-OMat-S v1.0.0, corrected to them), in the DFT code (90 atoms): 267 s on 16 vCPUs (AMD EPYC).", "PBEsol points that relax a cluster, with the search for lower states (first steps chosen on PET-OMat-S v1.0.0, corrected to them), in the DFT code (90 atoms): 763 s on 16 vCPUs (Intel Xeon).", "r²SCAN+rVV10 single points of a cluster lifted off its slab, with the search for lower states, in the DFT code, 2 runs (6 atoms): 224 to 581 s each on 8 vCPUs (Intel Xeon).", "RPBE points that relax a cluster, with the search for lower states, in the DFT code (90 atoms): 485 s on 16 vCPUs (Intel Xeon).", "PBEsol points that relax a cluster, with the search for lower states, in the DFT code (90 atoms): 272 s on 16 vCPUs (AMD EPYC)."]}